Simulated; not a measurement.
{"series": "Adsorption of the hydrides of Si, P, S and Cl on Si(111), with one F on each top Si atom, beyond DFT", "what_changes": "the element", "about": "These values are gathered from the members' own records, and the series may have further members that aren't given here. A pair of members is compared in the methods that have both. The methods disagree on it if two put it in opposite orders, each by more than any stated margin, and it's otherwise too close to tell if one is within that margin. Signs are counted likewise. A percentage is null where the mean size is within the margin. Agreement between methods doesn't show that they're right.", "quantities": [{"quantity": "adsorption energy, in eV", "methods_and_checks": ["Plane-wave PAW DFT, with one adsorbate in a periodic slab's cell. A learned potential proposed the poses, r²SCAN+rVV10 relaxed the best, and the other functionals took its lowest structure, which they relaxed again on metals and left as it was elsewhere, so another form may be lower in them. Each value is for the lowest structure found in which the adsorbate stays whole, counted from the clean slab and the free adsorbate, and is negative for binding. A member that reacted in every start, or in effect in its lowest structure, is missing. Reactions weren't searched for and no barrier was calculated, so a member with no remark on a lower product may be only metastable too. Members can also differ in their cell, as each one's coverage shows, and unlike surfaces in their slab's thickness and in how fully they're ended. The methods beyond DFT are single points on r²SCAN+rVV10's structures. The RPA takes the whole slab and PBEsol's orbitals, and rSE adds renormalised single excitations. A CCSD(T)-corrected value is RPA+rSE's on the slab, or failing that r²SCAN+rVV10's, plus CCSD(T)'s difference from it on a capped cluster."], "members": [{"member": "SiH4", "note": "0.9 per nm²; no bond to the surface; in r²SCAN+rVV10 its class is unchecked against measurements; in CCSD(T) its class is unchecked against measurements", "CCSD(T)-corrected": -0.13, "RPA+rSE": -0.14, "RPA": -0.09, "r²SCAN+rVV10": -0.13, "rev-vdW-DF2": -0.13, "RPBE-D3": -0.12, "HSE06-D3": -0.18, "ωB97M-V": -0.15}, {"member": "H2S", "note": "0.9 per nm²; no bond to the surface; in r²SCAN+rVV10 its class is unchecked against measurements; in CCSD(T) its class is unchecked against measurements", "CCSD(T)-corrected": -0.12, "RPA+rSE": -0.18, "RPA": -0.05, "r²SCAN+rVV10": -0.18, "rev-vdW-DF2": -0.15, "RPBE-D3": -0.09, "HSE06-D3": -0.17, "ωB97M-V": -0.18}, {"member": "HCl", "note": "0.9 per nm²; no bond to the surface; in r²SCAN+rVV10 its class is unchecked against measurements; in CCSD(T) its class is unchecked against measurements", "CCSD(T)-corrected": -0.1, "RPA+rSE": -0.11, "RPA": -0.07, "r²SCAN+rVV10": -0.11, "rev-vdW-DF2": -0.1, "RPBE-D3": -0.11, "HSE06-D3": -0.13, "ωB97M-V": -0.11}], "agreement": {"margin": 0.05, "all methods": {"on_each_member's_sign": {"agree": 2, "disagree": 0, "too_close_to_tell": 1}, "on_each_pair's_order": {"agree": 0, "disagree": 0, "too_close_to_tell": 3}}, "RPA+rSE against CCSD(T)-corrected": {"on_each_member's_sign": {"agree": 3, "disagree": 0}, "on_each_pair's_order": {"agree": 0, "disagree": 0, "too_close_to_tell": 3}, "mean_difference": -0.0267, "mean_absolute_difference_as_percent_of_the_mean_size": 22.9, "mean_absolute_difference_in_changes_between_members_as_percent_of_their_mean_size": null}, "RPA against CCSD(T)-corrected": {"on_each_member's_sign": {"agree": 2, "disagree": 0, "too_close_to_tell": 1}, "on_each_pair's_order": {"agree": 0, "disagree": 0, "too_close_to_tell": 3}, "mean_difference": 0.0467, "mean_absolute_difference_as_percent_of_the_mean_size": 40.0, "mean_absolute_difference_in_changes_between_members_as_percent_of_their_mean_size": null}, "r²SCAN+rVV10 against CCSD(T)-corrected": {"on_each_member's_sign": {"agree": 3, "disagree": 0}, "on_each_pair's_order": {"agree": 0, "disagree": 0, "too_close_to_tell": 3}, "mean_difference": -0.0233, "mean_absolute_difference_as_percent_of_the_mean_size": 20.0, "mean_absolute_difference_in_changes_between_members_as_percent_of_their_mean_size": null}, "rev-vdW-DF2 against CCSD(T)-corrected": {"on_each_member's_sign": {"agree": 3, "disagree": 0}, "on_each_pair's_order": {"agree": 0, "disagree": 0, "too_close_to_tell": 3}, "mean_difference": -0.01, "mean_absolute_difference_as_percent_of_the_mean_size": 8.6, "mean_absolute_difference_in_changes_between_members_as_percent_of_their_mean_size": null}, "RPBE-D3 against CCSD(T)-corrected": {"on_each_member's_sign": {"agree": 3, "disagree": 0}, "on_each_pair's_order": {"agree": 0, "disagree": 0, "too_close_to_tell": 3}, "mean_difference": 0.01, "mean_absolute_difference_as_percent_of_the_mean_size": 14.3, "mean_absolute_difference_in_changes_between_members_as_percent_of_their_mean_size": null}, "HSE06-D3 against CCSD(T)-corrected": {"on_each_member's_sign": {"agree": 3, "disagree": 0}, "on_each_pair's_order": {"agree": 0, "disagree": 0, "too_close_to_tell": 3}, "mean_difference": -0.0433, "mean_absolute_difference_as_percent_of_the_mean_size": 37.1, "mean_absolute_difference_in_changes_between_members_as_percent_of_their_mean_size": null}, "ωB97M-V against CCSD(T)-corrected": {"on_each_member's_sign": {"agree": 3, "disagree": 0}, "on_each_pair's_order": {"agree": 0, "disagree": 0, "too_close_to_tell": 3}, "mean_difference": -0.03, "mean_absolute_difference_as_percent_of_the_mean_size": 25.7, "mean_absolute_difference_in_changes_between_members_as_percent_of_their_mean_size": null}}}]}